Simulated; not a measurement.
{"series": "Adsorption of compounds of B on amorphous Al₂O₃ with 7.2 OH per nm²", "what_changes": "the ligands", "about": "These values are gathered from the members' own records, and the series may have further members that aren't given here. A pair of members is compared in the methods that have both. The methods disagree on it if two put it in opposite orders, each by more than any stated margin, and it's otherwise too close to tell if one is within that margin. Signs are counted likewise. A percentage is null where the mean size is within the margin. Agreement between methods doesn't show that they're right.", "quantities": [{"quantity": "adsorption energy, in eV", "methods_and_checks": ["Plane-wave PAW DFT, with one adsorbate in a periodic slab's cell. A learned potential proposed the poses, r²SCAN+rVV10 relaxed the best, and the other functionals took its lowest structure, which they relaxed again on metals and left as it was elsewhere, so another form may be lower in them. Each value is for the lowest structure found in which the adsorbate stays whole, counted from the clean slab and the free adsorbate, and is negative for binding. A member that reacted in every start, or in effect in its lowest structure, is missing. Reactions weren't searched for and no barrier was calculated, so a member with no remark on a lower product may be only metastable too. Members can also differ in their cell, as each one's coverage shows, and unlike surfaces in their slab's thickness and in how fully they're ended."], "members": [{"member": "BH3", "note": "0.9 per nm²; B bonded to the surface's O at 1.58 Å, with 1 O–H bond of the slab opened; counted from a metastable form of the clean slab; counted from the monomer, though its vapour can be largely dimers; its class is unchecked against measurements", "r²SCAN+rVV10": -1.72, "rev-vdW-DF2": -1.56, "RPBE-D3": -1.5, "HSE06-D3": -1.75, "ωB97M-V": -1.7}, {"member": "BF3", "note": "0.9 per nm²; B bonded to the surface's O at 1.53 Å, hydrogen-bonded, with 1 O–H bond of the slab opened, reaching below the outermost atoms; counted from a metastable form of the clean slab; its class is unchecked against measurements", "r²SCAN+rVV10": -1.81, "rev-vdW-DF2": -1.49, "RPBE-D3": -1.3, "HSE06-D3": -1.68, "ωB97M-V": -1.81}, {"member": "BCl3", "note": "0.9 per nm²; B bonded to the surface's O at 1.49 Å, hydrogen-bonded, with 1 O–H bond of the slab opened, reaching below the outermost atoms; counted from a metastable form of the clean slab; its class is unchecked against measurements", "r²SCAN+rVV10": -1.87, "rev-vdW-DF2": -1.59, "RPBE-D3": -1.48, "HSE06-D3": -1.97, "ωB97M-V": -1.99}, {"member": "BMe3", "note": "0.9 per nm²; B bonded to the surface's O at 1.64 Å; counted from a metastable form of the clean slab; its class is unchecked against measurements", "r²SCAN+rVV10": -0.99, "rev-vdW-DF2": -0.89, "RPBE-D3": -0.89, "HSE06-D3": -1.02, "ωB97M-V": -1.0}], "agreement": {"margin": 0.05, "all methods": {"on_each_member's_sign": {"agree": 4, "disagree": 0}, "on_each_pair's_order": {"agree": 4, "disagree": 1, "too_close_to_tell": 1}}, "rev-vdW-DF2 against r²SCAN+rVV10": {"on_each_member's_sign": {"agree": 4, "disagree": 0}, "on_each_pair's_order": {"agree": 4, "disagree": 1, "too_close_to_tell": 1}, "mean_difference": 0.215, "mean_absolute_difference_as_percent_of_the_mean_size": 13.5, "mean_absolute_difference_in_changes_between_members_as_percent_of_their_mean_size": 28.6}, "RPBE-D3 against r²SCAN+rVV10": {"on_each_member's_sign": {"agree": 4, "disagree": 0}, "on_each_pair's_order": {"agree": 4, "disagree": 1, "too_close_to_tell": 1}, "mean_difference": 0.305, "mean_absolute_difference_as_percent_of_the_mean_size": 19.1, "mean_absolute_difference_in_changes_between_members_as_percent_of_their_mean_size": 51.3}, "HSE06-D3 against r²SCAN+rVV10": {"on_each_member's_sign": {"agree": 4, "disagree": 0}, "on_each_pair's_order": {"agree": 5, "disagree": 1}, "mean_difference": -0.0075, "mean_absolute_difference_as_percent_of_the_mean_size": 4.5, "mean_absolute_difference_in_changes_between_members_as_percent_of_their_mean_size": 25.3}, "ωB97M-V against r²SCAN+rVV10": {"on_each_member's_sign": {"agree": 4, "disagree": 0}, "on_each_pair's_order": {"agree": 6, "disagree": 0}, "mean_difference": -0.0275, "mean_absolute_difference_as_percent_of_the_mean_size": 2.3, "mean_absolute_difference_in_changes_between_members_as_percent_of_their_mean_size": 15.8}}}]}